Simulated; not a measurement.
{"material": "P-4m2 Ga₂AsP(100) [zincblende (110)] on F-43m AlAs(110)", "family": "junctions of semiconductors and insulators", "design": {"substrate": "AlAs", "film": "Ga2AsP", "fit": 1}, "method": "One abrupt interface between two stoichiometric slabs in vacuum, at 0 K, with the film strained to the substrate. Indices are on the axes of each space group's standard setting. Each crystal was relaxed beforehand in r²SCAN+rVV10 in VASP. The learned potential PET-MAD ranked its faces and endings, and with D3 chose the arrangement, and but for magnetic metals and some other magnets set the film's thinning and inner displacements and each slab's far face, which DFT holds as they are. r²SCAN+rVV10 in our DFT code (PAW, 480 eV, dipole correction) relaxed up to 6 Å on each side of the interface, and the same atoms of each slab alone, for up to three pairs of endings. The values are those of the pair with the highest work of separation less the cost of its two cuts, which is the potential's less what the bare slabs gain in DFT. Band edges are those of the unstrained bulk crystals in HSE06, plus any spin–orbit shift from r²SCAN in VASP, lined up by the atoms' potentials in each slab's middle, and followed to the interface along any field there.", "check_against_measurements": {"summary": "The valence offsets were compared with published measurements on 103 pairs, whatever face was measured, and the conduction offsets on 40, many of them derived from measured gaps. They were 0.91 and 0.93 eV off (root mean square). Half of the valence offsets were within 0.38 eV, but 19 missed by over 1 eV, and the worst by 3.9 eV. Sorted afterwards, those with a face that is said to be made neutral by a partly filled plane, or with a warning of a field, did no better than predicting no change, and those with a gap of over 6 eV were about 1.2 eV off. The work and the dipole are unchecked. About a fifth of the library was added after this comparison: most of its magnets, ordered alloys and semimetals, every crystal of over 24 atoms, and those with Pr, Nd or a noble gas.", "properties": {"valence offset": {"bar": "missed, with a mean error in a change of 0.92 eV, against a bar of 0.35 and 1.76 for predicting no change", "least_change_taken_as_resolved": "0.95 eV"}, "conduction offset": {"bar": "missed, with a mean error in a change of 0.70 eV, against a bar of 0.35 and 1.42 for predicting no change", "least_change_taken_as_resolved": "0.95 eV"}}}, "known_limit": "Our DFT code often warns that a k-mesh, which is shifted off Γ, lacks the crystal's symmetry. For 107 bulk crystals with that warning, the HSE06 gaps were within 0.1 eV of VASP's. Its effect on the slabs is untested.", "warnings": ["Under this face, Ga₂AsP's ordered cell has planes with unlike shares of As and P, where a random alloy's are alike. So its bare levels and the values belong to this ordering and ending, and needn't be the alloy's.", "Ga₂AsP is a small ordered cell, which stands for a crystal whose mixed atoms are usually disordered. Its gap and band edges may differ from a random one's by a few tenths of an eV.", "Nothing tests how far the two crystals would react in time, or whether this interface could be grown. Other faces, endings or oxygen contents can give very different values."], "substrate": {"formula": "AlAs", "space_group": "F-43m", "lattice_lengths_A": [5.667, 5.667, 5.667], "face": "(110)", "cells_in_the_ending": 1, "outer_planes_before_relaxing": "AlAs, AlAs at 2.0 Å", "on_the_relaxed_bare_face": "each element's outermost atom lies at a depth of 0.0 Å for As and 0.7 Å for Al", "hse06_gap_eV": 1.98, "r2scan_rvv10_gap_without_spin_orbit_coupling_eV": 1.76, "spin_orbit_coupling_included": true, "bare_ionisation_energy_eV": 5.74, "bare_electron_affinity_eV": 3.76}, "film": {"formula": "Ga2AsP", "space_group": "P-4m2", "lattice_lengths_A": [3.912, 3.912, 5.561], "face": "(100)", "cells_in_the_ending": 1, "outer_planes_before_relaxing": "GaP, GaAs at 2.0 Å", "on_the_relaxed_bare_face": "each element's outermost atom lies at a depth of 0.0 Å for P, 0.5 Å for Ga and 2.0 Å for As", "note": "The lattice lengths are the unstrained crystal's, and the bare levels the strained film's.", "hse06_gap_eV": 1.76, "r2scan_rvv10_gap_without_spin_orbit_coupling_eV": 1.45, "spin_orbit_coupling_included": true, "bare_ionisation_energy_eV": 5.45, "bare_electron_affinity_eV": 3.69}, "fit": "1 cell of Ga₂AsP(100) on 1 of AlAs(110), with [010] along [1-10], in 22.7 Å² and 42 atoms; the film is strained by +2.4% and +1.9% in the plane and −0.9% along its normal", "values": {"valence_offset_eV": 0.41, "conduction_offset_eV": 0.19, "work_of_separation_J_per_m2": 2.0, "shortest_distance_across_A": 2.38, "interface_dipole_eV": 0.12, "alignment": "staggered (type II), with the lower conduction edge in AlAs and the higher valence edge in Ga₂AsP"}, "standard_errors": {}, "definitions": {"valence_offset_eV": "The film's valence edge less the substrate's.", "conduction_offset_eV": "The film's conduction edge less the substrate's.", "work_of_separation_J_per_m2": "The energy to part the interface into two relaxed slabs, with the film still strained.", "shortest_distance_across_A": "The shortest distance between an atom of the substrate and one of the film.", "interface_dipole_eV": "How far joining raises the film's levels against the substrate's, from where a common vacuum level puts them."}, "search": ["the learned potential PET-MAD, with D3's dispersion, relaxed 32 placings of 2 pairs of endings, and has a work of separation of 1.96 J/m² for this one", "AlAs ends, before relaxing and in one cell of its face, in AlAs, AlAs at 2.0 Å", "Ga₂AsP ends, before relaxing and in one cell of its face, in GaP, GaAs at 2.0 Å", "Ga₂AsP's indices are on its ordered cell's axes, and its (100) is the (110) face of its parent zincblende"], "other_endings": ["in the same DFT with Ga₂AsP ending in GaAs, GaP at 2.0 Å, which ranks 0.17 J/m² behind: valence offset +0.42 eV, conduction offset +0.20 eV, dipole +0.11 eV and work of separation 1.83 J/m², with a bare ionisation energy of 5.43 eV for Ga₂AsP and As–Al nearest across (its joined cell's furthest atom, of Ga, moved 0.06 Å)"], "bonding": "shortest distance across 2.38 Å (P–Al, the film's atom first); contacts within 1.17 times their covalent radii and 0.7 Å of both atoms' shortest: P–Al 4.4 per nm² at 2.38 Å, Ga–As 4.4 per nm² at 2.45 Å", "structure": {"cell_A": [[4.007, 0.0, 0.0], [0.0, 5.667, 0.0], [0.0, 0.0, 53.76]], "symbols": "Al As Al As Al As Al As Al As Al As Al As Al As Al As Ga As Ga P Ga As Ga P Ga As Ga P Ga As Ga P Ga As Ga P Ga As Ga P", "substrate_atoms": 18, "positions_from_the_learned_potential_A": [[4.0, 5.24, 7.71], [2.0, 4.08, 7.03], [2.0, 2.85, 9.15], [4.01, 1.43, 9.26], [0.0, 5.65, 11.27], [2.0, 4.22, 11.23], [2.0, 2.83, 13.25], [0.0, 1.42, 13.25], [0.0, 0.0, 15.25], [2.0, 4.25, 15.25], [2.0, 2.83, 17.26], [0.0, 1.42, 17.26], [4.0, 0.0, 19.26], [2.0, 4.26, 19.25], [2.0, 2.84, 21.24], [4.0, 1.42, 21.26], [4.0, 0.01, 23.28], [2.0, 4.26, 23.22], [3.99, 5.29, 46.02], [1.99, 4.11, 46.73], [2.0, 2.78, 44.65], [4.0, 1.43, 44.52], [4.0, 0.01, 42.59], [2.0, 4.22, 42.64], [2.0, 2.77, 40.67], [4.0, 1.42, 40.67], [4.0, 0.02, 38.73], [2.0, 4.25, 38.74], [2.0, 2.77, 36.8], [4.0, 1.42, 36.8], [4.0, 0.02, 34.86], [2.0, 4.25, 34.86], [2.0, 2.77, 32.92], [4.0, 1.42, 32.92], [4.0, 0.02, 30.98], [2.0, 4.25, 30.98], [2.0, 2.77, 29.04], [4.0, 1.42, 29.05], [4.0, 0.03, 27.12], [2.0, 4.26, 27.11], [2.0, 2.77, 25.17], [4.0, 1.42, 25.19]], "relaxed_positions_A": [[4.0, 5.24, 7.71], [2.0, 4.08, 7.03], [2.0, 2.85, 9.15], [4.01, 1.43, 9.26], [0.0, 5.65, 11.27], [2.0, 4.22, 11.23], [2.0, 2.83, 13.25], [0.0, 1.42, 13.25], [0.0, 0.0, 15.25], [2.0, 4.25, 15.25], [2.0, 2.83, 17.26], [0.0, 1.42, 17.26], [4.0, 0.0, 19.26], [2.0, 4.26, 19.25], [2.0, 2.84, 21.24], [4.0, 1.42, 21.26], [4.0, 0.01, 23.28], [2.0, 4.26, 23.22], [3.99, 5.29, 46.02], [1.99, 4.11, 46.73], [2.0, 2.78, 44.65], [4.0, 1.43, 44.52], [4.0, 0.01, 42.59], [2.0, 4.22, 42.64], [2.0, 2.77, 40.67], [4.0, 1.42, 40.67], [4.0, 0.02, 38.73], [2.0, 4.25, 38.74], [2.0, 2.77, 36.8], [4.0, 1.42, 36.8], [4.0, 0.02, 34.86], [2.0, 4.25, 34.86], [2.0, 2.77, 32.92], [4.0, 1.42, 32.92], [4.0, 0.02, 30.98], [2.0, 4.25, 30.98], [2.0, 2.77, 29.04], [4.0, 1.42, 29.05], [4.0, 0.03, 27.12], [2.0, 4.26, 27.11], [2.0, 2.77, 25.17], [4.0, 1.42, 25.19]], "largest_force_eV_per_A": 0.076}, "run_times": ["structure search with the learned potential PET-MAD and D3 (42 atoms): 145 s on 16 vCPUs (AMD EPYC).", "r²SCAN+rVV10 potentials and edges of a bulk crystal in our DFT code, 2 runs (2 to 4 atoms): 4 to 7 s each on 16 vCPUs (AMD EPYC, Intel Xeon).", "HSE06 band edges of a bulk crystal in our DFT code, 2 runs (2 to 4 atoms): 6 s each on 16 vCPUs (AMD EPYC).", "r²SCAN+rVV10 relaxation of a slab in our DFT code, 5 runs (18 to 42 atoms): 24 to 52 s each on 16 vCPUs (Intel Xeon).", "r²SCAN+rVV10 single point of a slab in our DFT code, 5 runs (18 to 42 atoms): 9 to 29 s each on 16 vCPUs (AMD EPYC)."]}